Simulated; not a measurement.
{"reaction": "Rh(MeCp)(chd) + AlH3 → RhH(chd) + AlH2(MeCp)", "what": "Exchange of ligands in the gas: MeCp on Rh changes places with H on the Al of AlH3.", "abbreviations": {"MeCp": "methylcyclopentadienyl, C6H7", "chd": "1,3-cyclohexadiene, C6H8"}, "about": "One reaction of two uncharged molecules in the gas. The first is a precursor for atomic layer or chemical vapour deposition, a fragment of one or the product of its earlier exchanges, and the other a co-reactant, etchant, by-product or radical that it may meet. Such reactions run where doses overlap, and are only analogues of those on a surface. The reaction was listed by rule, so the same pair may react faster in another way, and its molecules may never have been made. Each is taken as a monomer, though some, such as BH3 and many of Al's, dimerise. Formulas show which atoms are joined, and no multiple bonds.", "method": {"program": "PySCF 2.15.1, in Gaussian basis sets with density fitting. Elements beyond Kr have scalar-relativistic core potentials, and lighter ones no relativity.", "search": "The learned potential OrbMol-v2 searched each molecule's shapes, conformers and spins. It sought the path from random guesses with the bonds half made, and by drawing the free molecules together, and followed each saddle down on both sides. Isomers of one complex are taken to interconvert freely.", "structures": "The lowest few forms of each molecule and the lowest path's saddles were relaxed in ωB97X-D3(BJ), in def2-TZVP with def2-SVP on C and H. So were that path's intermediates, and the reactants' complex and the deepest one where the potential binds them by over 34 kJ/mol, in one whole spin. That functional also gave the harmonic vibrations (by finite differences), the dipoles, the Mayer bond orders and the Hirshfeld charges, whose free atoms are spherical, spin-restricted Hartree–Fock ones.", "energies": "Single points on those structures in def2-TZVPD, with no counterpoise correction. ωB97M-V is the main method, and each molecule has the spin that is lowest in it. Open shells are unrestricted, and so is a singlet saddle, pair's complex or molecule with a partly filled d shell, where ωB97X-D3(BJ) finds that lower. Those states were tested for stability only in that functional, from which the others start. The d⁰ molecules of Cr, Ru and Os were tested too, unless a doubt says otherwise, but are taken as open shells only where all four functionals prefer that by 8 kJ/mol or more, since exact exchange favours it. Other singlet molecules are restricted and untested. r²SCAN has no exact exchange, and usually puts barriers too low. Spin–orbit coupling is left out, but for the levels of free O, OH and halogen atoms, which are from separate first-order PBE0 runs in our DFT code.", "thermal_terms": "Ideal gases at 1 bar, of rigid rotors with unscaled harmonic vibrations, each in one conformer. The entropy of modes under about 100 cm⁻¹ is damped by Grimme's formula. All the methods share these terms.", "rates": "Transition-state theory from the free reactants over each saddle, with Eckart's tunnelling. That is in series with their meeting, as hard spheres 5 Å across, and with the products' parting, by detailed balance with such a meeting (or for a single product, with its falling apart at kT/h). They're forward rates, in the limit of high pressure, with any complex in a steady state. An error of 10 kJ/mol changes one eightfold at 300 °C. The shared entropies' error can be tenfold too, and isn't in the spread."}, "known_errors": ["Against measurements on small molecules, ωB97M-V missed three of our five marks. Its reaction enthalpies are off by 7 kJ/mol on average (8%) in 27 cases with no transition metal, which passed, and by 20 (24%) in 14 with one, which missed. Its 16 rates of abstraction are off threefold on average, which passed. Its 12 other rates are off twentyfold, and their changes between like cases by 106%, which missed. The worst are its only two of transition metals: Ti(NMe2)4 with NH3 is ten million times too slow, for no known reason, and Fe(CO)4 with H2, which changes spin, 20,000 times too fast. Its 20 activation energies are off by 7 kJ/mol (42%), which missed. In that order CCSD(T), which lacks that Ti case, is off by 6%, 16%, elevenfold, eightfold and 21%. Four more cases have no calculated rate. Nearly all the rates are of silanes and germanes, and none is of Mo, W, Ru, Rh or Ir, nor of an exchange between centres, a silylation, an addition to an oxo or a transfer of O.", "In 47 random cases with a rate, most of them small, a separate search from other random starts gave one over ten times higher in 1 (2%), by 300,000 times, and over ten times lower in 2.", "DFT refines only the potential's lowest saddle for a stage, unless that fails. "], "molecules": {"Rh(MeCp)(chd)": {"spin": "singlet", "reacting_bonds": ["Rh–C 2.20 Å, order 0.40; summed over that group's 5 donor atoms, 1.85"], "charges_e": ["Rh +0.33"], "dipole_D": 0.48, "symmetry_number": 1}, "AlH3": {"spin": "singlet", "reacting_bonds": ["Al–H 1.59 Å, order 0.95"], "charges_e": ["Al +0.49"], "dipole_D": 0.0, "symmetry_number": 6}, "RhH(chd)": {"spin": "singlet", "reacting_bonds": ["Rh–H 1.60 Å, order 0.90"], "charges_e": ["Rh +0.22"], "dipole_D": 2.55, "symmetry_number": 1}, "AlH2(MeCp)": {"spin": "singlet", "reacting_bonds": ["Al–C 2.22 Å, order 0.47; summed over that group's 5 donor atoms, 1.86"], "charges_e": ["Al +0.39"], "dipole_D": 2.04, "symmetry_number": 1}}, "reaction_enthalpy_at_298_K_kJ_mol": {"ωB97M-V": 148.1, "PW6B95-D3(BJ)": 142.4, "PBE0-D3(BJ)": 147.1, "r²SCAN-D4": 149.5, "range": "7.1 kJ/mol, 5% of their mean size", "signs": "agree"}, "of_which_zero_point_kJ_mol": 2.8, "reaction_entropy_at_298_K_J_mol_K": 56.1, "ωB97M-V_reaction_free_energy_at_1_bar_kJ_mol": {"100 °C": 127.0, "200 °C": 121.1, "300 °C": 115.1, "400 °C": 109.2}, "paths": [{"whole_spin": "singlet", "tries": 88, "path": "The lowest found. A lower one may exist.", "stages": [{"saddle_between": "the reactants' complex and an intermediate with both the old and the new bonds, by descents on the potential, whose saddle is like this one", "imaginary_mode_cm-1": "232i", "enthalpy_over_the_free_reactants_at_298_K_kJ_mol": {"ωB97M-V": 10.6, "PW6B95-D3(BJ)": 2.5, "PBE0-D3(BJ)": 1.2, "r²SCAN-D4": -2.1, "range": "12.7 kJ/mol, of values near zero", "signs": "differ"}, "of_which_zero_point_kJ_mol": 5.8, "entropy_at_298_K_J_mol_K": -159.3, "parting": ["Rh–C 2.18 Å, order 0.40; summed over that group's 5 donor atoms, 1.32", "Al–H 1.60 Å, order 0.79"], "forming": ["Rh–H 2.29 Å, order 0.15", "Al–C 2.24 Å, order 0.41; summed over that group's 5 donor atoms, 0.50"], "other_bonds_between_the_two": ["Rh–Al 2.97 Å, order 0.18"], "charge_on_the_first_reactants_atoms_e": 0.29, "structure_Å": "Rh 0.00 0.00 0.00; C -1.94 -0.93 2.61; H -1.98 -1.20 3.68; H -2.60 -0.06 2.46; H -2.33 -1.77 2.02; C -0.53 -0.59 2.21; C 0.20 0.60 2.63; H -0.09 1.20 3.50; C 1.53 0.49 2.14; H 2.32 1.23 2.27; C 1.64 -0.73 1.43; H 2.55 -1.12 0.98; C 0.39 -1.45 1.57; H 0.20 -2.48 1.26; C 0.27 0.24 -2.07; H 1.01 0.94 -2.47; C -1.04 0.66 -1.72; H -1.34 1.71 -1.80; C -1.82 -0.31 -1.01; H -2.72 0.06 -0.52; C -1.84 -1.77 -1.44; H -2.60 -1.90 -2.24; H -2.18 -2.38 -0.59; C -0.45 -2.22 -1.90; H -0.13 -3.12 -1.36; H -0.44 -2.49 -2.97; C 0.57 -1.11 -1.67; H 1.62 -1.41 -1.72; Al -0.46 2.47 1.59; H 0.42 3.51 2.42; H -2.04 2.45 1.84; H 0.04 2.29 0.07"}, {"no_saddle_in_DFT": "On the potential the free products can fall together into an intermediate with both the old and the new bonds with no barrier. ωB97X-D3(BJ) single points at 22 places on that approach, from +6 to -251 kJ/mol over those molecules in their lowest spins, rise by 4 kJ/mol, so there may be a barrier of up to about that, but a search from their top found no saddle of this reaction."}], "lowest_complexes_found": [{"what": "an intermediate with both the old and the new bonds", "enthalpy_over_the_free_reactants_at_298_K_kJ_mol": {"ωB97M-V": -75.4, "PW6B95-D3(BJ)": -76.8, "PBE0-D3(BJ)": -87.1, "r²SCAN-D4": -91.5, "range": "16.1 kJ/mol, 19% of their mean size", "signs": "agree"}, "entropy_at_298_K_J_mol_K": -160.5, "parting": ["Rh–C 2.51 Å, order 0.25; summed over that group's 5 donor atoms, 0.50", "Al–H 1.79 Å, order 0.51"], "forming": ["Rh–H 1.72 Å, order 0.43", "Al–C 2.03 Å, order 0.73; summed over that group's 5 donor atoms, 1.05"], "other_bonds_between_the_two": ["Rh–Al 2.38 Å, order 0.52", "Rh–H 1.73 Å, order 0.41"], "charge_on_the_first_reactants_atoms_e": 0.05}, {"what": "the reactants' complex", "enthalpy_over_the_free_reactants_at_298_K_kJ_mol": {"ωB97M-V": -50.8, "PW6B95-D3(BJ)": -57.3, "PBE0-D3(BJ)": -53.7, "r²SCAN-D4": -51.4, "range": "6.5 kJ/mol, 12% of their mean size", "signs": "agree"}, "entropy_at_298_K_J_mol_K": -156.6, "parting": ["Rh–C 2.20 Å, order 0.39; summed over that group's 5 donor atoms, 1.91", "Al–H 1.60 Å, order 0.93"], "forming": ["Rh–H 3.41 Å, order 0.03", "Al–C 2.81 Å, order 0.12; summed over that group's 5 donor atoms, 0.18"], "other_bonds_between_the_two": ["Rh–Al 2.82 Å, order 0.25"], "charge_on_the_first_reactants_atoms_e": 0.33}]}], "rates": {"°C": [100, 200, 300, 400], "log10_rate_constant_cm3_per_molecule_and_s": {"ωB97M-V": [-27.3, -22.9, -20.0, -17.9], "PW6B95-D3(BJ)": [-26.5, -22.3, -19.4, -17.5], "PBE0-D3(BJ)": [-27.2, -22.8, -19.9, -17.8], "r²SCAN-D4": [-27.5, -23.0, -20.1, -18.0], "range": [1.0, 0.7, 0.7, 0.5]}, "ωB97M-V_log10_chance_per_collision": [-18.0, -13.6, -10.7, -8.7], "ωB97M-V_limited_at_300_°C_by": "the products' parting, so this is only a ceiling, and the need to line up can make the real rate far lower", "ωB97M-V_tunnelling_factor_at_the_highest_saddle": [1.0, 1.0, 1.0, 1.0]}, "doubts": ["Some of these results are doubtful; see the notes after them."], "notes_on_the_results": {"doubts": ["A stage of the singlet path has no saddle in DFT, and its rate takes that stage to be no bottleneck."]}, "run_times": ["search over shapes, conformers and spins, with the learned potential OrbMol-v2 (28 atoms): 198 s on 16 vCPUs (AMD EPYC).", "ωB97X-D3(BJ) relaxations and vibrations, and single points in four functionals, in PySCF, 2 runs (16 to 28 atoms): 487 to 5,480 s each on 8 vCPUs (AMD EPYC, Intel Xeon).", "search over shapes, conformers and spins, with the learned potential OrbMol-v2, 3 runs (4 to 16 atoms): 13 to 61 s each on 4 vCPUs (AMD EPYC, Intel Xeon).", "ωB97X-D3(BJ) relaxations and vibrations, and single points in four functionals, in PySCF (4 atoms): 15 s on 4 vCPUs (AMD EPYC).", "ωB97X-D3(BJ) relaxations and vibrations, and single points in four functionals, in PySCF (16 atoms): 739 s on 16 vCPUs (AMD EPYC).", "search for a reaction's path, with the learned potential OrbMol-v2 (32 atoms): 1,467 s on 16 vCPUs (AMD EPYC).", "ωB97X-D3(BJ) saddle search and vibrations, and single points in four functionals, in PySCF (32 atoms): 4,625 s on 16 vCPUs (AMD EPYC).", "ωB97X-D3(BJ) single points along a path, and a saddle search from its top, in PySCF (32 atoms): 6,059 s on 16 vCPUs (AMD EPYC).", "ωB97X-D3(BJ) relaxation of a complex, its vibrations, and single points in four functionals, in PySCF, 2 runs (32 atoms): 4,138 to 5,028 s each on 16 vCPUs (AMD EPYC)."]}